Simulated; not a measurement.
{"formula": "Ti6SiAs2", "space_group": "P-62m", "property": "plasma frequency and Fermi velocity", "method": {"name": "r²SCAN", "program": "The DFT code and BoltzTraP2 26.3.1", "known_error": "In our tests on 28 metals, its plasma frequencies missed the measured ones by 13% in the median and were mostly too high, most of all in the magnets Fe and FeSn, at 1.7 and 2.6 times the measured."}, "notes": ["BoltzTraP2 interpolated the bands from 140 irreducible k-points. The sums over the Fermi surface are at 300 K, without spin–orbit coupling. The plasma frequency is Drude's, unscreened. All electrons are taken to have one mean free path λ, which isn't calculated. Correlations that make electrons heavier are left out."], "values": {"plasma_frequency_eV": 1.64, "rms_fermi_velocity_1e5_m_per_s": 2.34, "resistivity_times_mean_free_path_1e-16_ohm_m2": 44.6, "lowest_plasma_frequency_eV": 1.6, "highest_plasma_frequency_eV": 1.71, "resistivity_times_mean_free_path_along_best_axis_1e-16_ohm_m2": 40.7, "resistivity_times_mean_free_path_along_worst_axis_1e-16_ohm_m2": 46.9}, "structure": {"cell": {"a": 6.756, "c": 3.614}, "sites": [["Ti", "3f", 0.4035, 0, 0], ["Ti", "3g", 0.751, 0, 0.5], ["Si", "1a", 0, 0, 0], ["As", "2d", "1/3", "2/3", 0.5]], "relaxed_in": "r²SCAN", "starting_structure": "a guess, made by putting other elements into another crystal's structure, and relaxing or resizing it with learned potentials"}, "ground_state": {"method": "r²SCAN", "program": "dft", "energy_above_hull_meV_per_atom": 0, "magnetic_order": "none"}, "notes_on_the_results": {"notes": ["The plasma frequency is 1.60 eV in the ab plane and 1.71 along c, with a root mean square of 1.64. On their own k-mesh, these sums have 0.30 states per eV and atom at the Fermi level.", "The resistivity times λ is 46.9 × 10⁻¹⁶ Ω m² in the ab plane and 40.7 along c, with a harmonic mean of 44.6."]}, "run_times": {"this_property": ["r²SCAN single point with band energies, 2 runs (9 atoms, 396 k-points): 20 s (bands at 56 k-points) and 27 s (bands at 140 k-points) on 4 vCPUs (AMD EPYC).", "r²SCAN single point with band energies (9 atoms, 396 k-points, bands at 320 k-points): 24 s on 16 vCPUs (Intel Xeon).", "BoltzTraP2, band interpolation and Boltzmann transport, 2 runs (9 atoms, 7 bands): 3 s (56 irreducible k-points) and 4 s (140 irreducible k-points) on 4 vCPUs (Intel Xeon).", "Together these used 10 vCPU-minutes."]}}